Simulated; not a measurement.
{"material": "Im-3m Mo(111) on P-3m1 CaMg₂Sb₂(0001)", "family": "metals on semiconductors and insulators", "design": {"substrate": "CaMg2Sb2", "film": "Mo", "fit": 1}, "method": "One abrupt interface between two stoichiometric slabs in vacuum, at 0 K, with the film strained to the substrate. Indices are on the axes of each space group's standard setting. Each crystal was relaxed beforehand in r²SCAN+rVV10 in VASP. The learned potential PET-MAD ranked its faces and endings, and with D3 chose the arrangement, and but for magnetic metals and some other magnets set the film's thinning and inner displacements and each slab's far face, which DFT holds as they are. r²SCAN+rVV10 in our DFT code (PAW, 480 eV, dipole correction) relaxed up to 6 Å on each side of the interface, and the same atoms of each slab alone, for up to three pairs of endings. The values are those of the pair with the highest work of separation less the cost of its two cuts, which is the potential's less what the bare slabs gain in DFT. Band edges are those of the unstrained bulk crystals in HSE06, plus any spin–orbit shift from r²SCAN in VASP, lined up by the atoms' potentials in each slab's middle, and followed to the interface along any field there.", "check_against_measurements": {"summary": "The barriers were compared with published measurements on 249 pairs, whatever face was measured and with a pair's two barriers related by its measured gap, and were 0.45 eV off for electrons and 0.53 for holes (root mean square), with the largest misses on wide gaps. Their differences between two substrates under one metal beat predicting none, though for electrons only narrowly without the gaps of over 5 eV, but those between two metals on one substrate didn't: they were 0.44 eV off against 0.38, though 70% of those measured at 0.2 eV or more had the right sign. The works were compared with those of 62 pairs, mostly from liquid drops on ceramics or glass and then raised by 28% (the median by which the solid metals' calculated surface energies exceed their liquids' measured surface tensions), and were 0.76 J/m² too high on average, most of all on nitrides, SiC and diamond, and their differences were worse than predicting none (1.04 against 0.54 J/m²). The dipole is unchecked. Where two metals' barriers were calculated to differ by 0.65 eV or more, the measured difference was typically a third of that, so a ranking of metals is the calculation's, and may not hold in real contacts. The 25 electron barriers that were calculated at 0.6 eV or less, with 1.5 eV or more for holes, were 0.5 eV too low on average. About a fifth of the library was added after this comparison: most of its magnets, ordered alloys and semimetals, every crystal of over 24 atoms, and those with Pr, Nd or a noble gas. Eleven electron barriers with those metals, seven of them Cr's, were then 0.77 eV off, or 0.43 without Cr on BN, which was 2.2 eV too low. Three more were stopped unfinished.", "properties": {"electron barrier": {"bar": "missed, with an error in a change of substrate of 0.63 eV, against a bar of 0.40 and 1.31 for predicting no change", "least_change_taken_as_resolved": "0.65 eV"}, "hole barrier": {"bar": "missed, with an error in a change of substrate of 0.80 eV, against a bar of 0.40 and 1.71 for predicting no change", "least_change_taken_as_resolved": "0.8 eV"}}, "failed": {"a barrier's change between two metals on one substrate": "an error of 0.44 eV, against a bar of 0.40 and 0.38 for predicting no change", "work of separation": "an error in a change of 1.04 J/m², against a bar of 0.45 and 0.54 for predicting no change"}}, "known_limit": "Against measurements of liquid metals on crystals with a gap, this method's works of separation did worse than predicting no change. They are those of ideal, clean faces, and can be many times the measured ones, above all on diamond, SiC and nitrides.", "warnings": ["Nothing tests how far the two crystals would react in time, or whether this interface could be grown. Other faces, endings or oxygen contents can give very different values."], "substrate": {"formula": "CaMg2Sb2", "space_group": "P-3m1", "lattice_lengths_A": [4.652, 4.652, 7.538], "face": "(0001)", "cells_in_the_ending": 1, "outer_planes_before_relaxing": "Mg, Sb at 0.9 Å, Ca at 2.8 Å", "on_the_relaxed_bare_face": "each element's outermost atom lies at a depth of 0.0 Å for Mg, 0.6 Å for Sb and 2.6 Å for Ca", "hse06_gap_eV": 1.17, "r2scan_rvv10_gap_without_spin_orbit_coupling_eV": 1.15, "spin_orbit_coupling_included": true, "bare_ionisation_energy_eV": 3.88, "bare_electron_affinity_eV": 2.71}, "film": {"formula": "Mo", "space_group": "Im-3m", "lattice_lengths_A": [3.149, 3.149, 3.149], "face": "(111)", "cells_in_the_ending": 1, "outer_planes_before_relaxing": "Mo, Mo at 0.9 Å, Mo at 1.8 Å, Mo at 2.7 Å", "note": "The lattice lengths are the unstrained crystal's, and the bare levels the strained film's.", "bare_work_function_eV": 3.99}, "fit": "1 cell of Mo(111) on 1 of CaMg₂Sb₂(0001), with [01-1] along [11-20], in 18.7 Å² and 28 atoms; the film is strained by +4.5% and +4.5% in the plane and −3.0% along its normal", "values": {"electron_barrier_eV": 0.19, "hole_barrier_eV": 0.99, "work_of_separation_J_per_m2": 2.77, "shortest_distance_across_A": 2.71, "interface_dipole_eV": 1.1}, "standard_errors": {}, "definitions": {"electron_barrier_eV": "The substrate's conduction edge less the Fermi level.", "hole_barrier_eV": "The Fermi level less the substrate's valence edge.", "work_of_separation_J_per_m2": "The energy to part the interface into two relaxed slabs, with the film still strained.", "shortest_distance_across_A": "The shortest distance between an atom of the substrate and one of the film.", "interface_dipole_eV": "How far joining raises the film's levels against the substrate's, from where a common vacuum level puts them."}, "search": ["the learned potential PET-MAD, with D3's dispersion, relaxed 32 placings, and has a work of separation of 2.85 J/m² for this one", "CaMg₂Sb₂ ends, before relaxing and in one cell of its face, in Mg, Sb at 0.9 Å, Ca at 2.8 Å"], "other_endings": [], "bonding": "shortest distance across 2.71 Å (Mo–Mg, the film's atom first); contacts within 1.17 times their covalent radii and 0.7 Å of both atoms' shortest: Mo–Mg 37.4 per nm² at 2.71–3.26 Å, Mo–Sb 21.3 per nm² at 2.80–3.27 Å", "structure": {"cell_A": [[4.652, 0.0, 0.0], [-2.326, 4.029, 0.0], [0.0, 0.0, 44.8]], "symbols": "Mg Sb Ca Sb Mg Mg Sb Ca Sb Mg Mg Sb Ca Sb Mg Mo Mo Mo Mo Mo Mo Mo Mo Mo Mo Mo Mo Mo", "substrate_atoms": 15, "positions_from_the_learned_potential_A": [[2.32, 1.35, 6.61], [-0.0, 2.69, 7.2], [0.0, 0.0, 9.16], [2.33, 1.34, 10.99], [0.0, 2.69, 11.91], [2.33, 1.34, 13.89], [0.0, 2.69, 14.82], [0.0, 0.0, 16.67], [2.33, 1.34, 18.52], [0.0, 2.69, 19.45], [2.33, 1.34, 21.43], [-0.0, 2.68, 22.37], [2.32, 4.02, 24.14], [2.32, 1.34, 25.96], [-0.01, 2.68, 26.93], [2.31, 4.02, 38.19], [-0.02, 2.68, 37.45], [2.3, 1.34, 36.75], [2.3, 4.02, 35.83], [-0.02, 2.68, 34.95], [2.3, 1.34, 34.08], [2.3, 4.02, 33.13], [-0.02, 2.68, 32.23], [2.3, 1.34, 31.38], [2.3, 4.02, 30.45], [-0.02, 2.68, 29.67], [2.3, 1.34, 28.8], [2.31, 4.02, 27.93]], "relaxed_positions_A": [[2.32, 1.35, 6.61], [-0.0, 2.69, 7.2], [0.0, 0.0, 9.16], [2.33, 1.34, 10.99], [0.0, 2.69, 11.91], [2.33, 1.34, 13.89], [0.0, 2.69, 14.82], [0.0, 0.0, 16.67], [2.33, 1.34, 18.52], [0.0, 2.69, 19.45], [2.33, 1.34, 21.43], [-0.0, 2.69, 22.36], [2.32, 4.03, 24.17], [2.3, 1.35, 25.98], [-0.02, 2.69, 26.95], [2.35, 4.01, 38.12], [0.01, 2.67, 37.37], [2.34, 1.32, 36.67], [2.34, 4.01, 35.76], [0.01, 2.67, 34.87], [2.34, 1.32, 34.01], [2.34, 4.01, 33.06], [0.0, 2.67, 32.2], [2.33, 1.33, 31.36], [2.32, 4.02, 30.43], [-0.01, 2.68, 29.66], [2.31, 1.34, 28.78], [2.31, 4.03, 27.83]], "largest_force_eV_per_A": 0.039}, "run_times": ["structure search with the learned potential PET-MAD and D3 (28 atoms): 70 s on 16 vCPUs (AMD EPYC).", "r²SCAN+rVV10 potentials and edges of a bulk crystal in our DFT code (5 atoms): 6 s on 16 vCPUs (Intel Xeon).", "HSE06 band edges of a bulk crystal in our DFT code (5 atoms): 7 s on 16 vCPUs (AMD EPYC).", "r²SCAN+rVV10 relaxation of a slab in our DFT code, 3 runs (13 to 28 atoms): 17 to 54 s each on 16 vCPUs (AMD EPYC, Intel Xeon).", "r²SCAN+rVV10 single point of a slab in our DFT code, 3 runs (13 to 28 atoms): 13 to 43 s each on 16 vCPUs (AMD EPYC, Intel Xeon)."]}